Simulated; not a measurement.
{"material": "A monolayer of TaOI₂, of NbOI₂'s type, with 180° walls", "method": "Plane-wave PAW DFT in VASP, with static nuclei and no spin or spin–orbit coupling, for a free-standing layer. The layer's type of structure is assumed, and it may never have been made in that form. The FFT grids are set by hand, so that compared runs share them, and VASP warns wherever one is under its accurate size.", "definitions": "The layer has metal–oxygen chains along x, which halogens bridge along y, in a rectangular cell of 8 atoms. Its polar shift is the metals' along x, from midway between their oxygens. The pairing is the difference between the long and short metal–metal distances along y.", "known_errors": ["These walls weren't checked against measurements. Their energy follows the depth of the polar well, which differs widely between the methods."], "notes_on_the_results": {"doubts": ["No result for r²SCAN+rVV10: The layer has no polar well, and so no wall.", "No result for PBEsol: The layer has no polar well, and so no wall.", "No result for LDA: The layer has no polar well, and so no wall."]}, "run_times": ["r²SCAN+rVV10 relaxation in VASP, 3 runs (8 atoms): 245 to 1,615 s each on 16 vCPUs (AMD EPYC).", "PBEsol relaxation in VASP, 2 runs (8 atoms): 247 to 1,389 s each on 8 vCPUs (AMD EPYC).", "LDA relaxation in VASP, 2 runs (8 atoms): 170 to 1,056 s each on 8 vCPUs (AMD EPYC)."]}